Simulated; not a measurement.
{"formula": "Ta2Pd3Pt2", "space_group": "C2/m", "property": "orbital make-up of the electronic states", "method": {"name": "r²SCAN, with Löwdin's projections of the states", "program": "our DFT code", "known_error": "In our tests on 61 crystals, our DFT code and VASP agreed within 0.05 eV on a centre and 1 point on a share nine times in ten, but another choice of orbitals often changes a share by 10 to 60% of itself, and typically moves a centre by 0.1 eV, or by 0.3 for an early metal's d and 0.7 for a metal's p."}, "notes": ["Our DFT code projects the states on free atoms' orbitals, made orthogonal by Löwdin's method, and our own script averages over energy, so counts and shares are approximate.", "A shell's centre is the mean energy of the middle 80% of its filled states, over all its element's atoms, and its marks are the means around their 10% and 90% points. Its count includes its share of the bonds, so a formally empty shell has one too.", "Energies are from the Fermi level, and states are counted down to −12 eV, or −17 for Ta 5d. A shell may have gaps between its marks, so its centre is a mean and needn't be a level. Weight in a distant band can pull a mark far out, and the centre too.", "Densities of states are of both spins, and are converged to about 5%, except beside narrow peaks and in dips. Those at the Fermi level are averaged over about 0.1 eV, so beside a steep edge they take in its tail.", "The rest of the states lies in shells that aren't named, such as most elements' outer s, or in no orbital, as between the atoms. Most metals' empty p shells aren't projected on, so their neighbours' counts and shares take in part of that weight.", "These states are calculated without spin–orbit coupling, which would split Pt 5d and Ta 5d."], "values": {"filled_shells": {"Ta 5d": {"electrons_per_atom": 3.8, "centre_eV": -3.5, "lower_mark_eV": -6.3, "upper_mark_eV": -0.8}, "Pd 4d": {"electrons_per_atom": 9.2, "centre_eV": -3.78, "lower_mark_eV": -5.8, "upper_mark_eV": -1.7}, "Pt 5d": {"electrons_per_atom": 8.9, "centre_eV": -4.13, "lower_mark_eV": -6.2, "upper_mark_eV": -1.8}}, "states_at_the_fermi_level_per_eV_per_atom": 0.45, "mean_states_per_eV_per_atom_in_ranges_from_the_fermi_level": {"−1.5 to 0 eV": 0.54, "−0.3 to 0 eV": 0.39, "0 to 0.3 eV": 0.52, "0 to 1.5 eV": 0.64}, "shares_at_the_fermi_level_percent": {"Ta 5d": 48, "Pd 4d": 18, "Pt 5d": 13, "the rest": 21}, "states_at_the_fermi_level_per_eV_per_atom_of_its_element": {"Ta 5d": 0.76, "Pd 4d": 0.19, "Pt 5d": 0.21}}, "structure": {"cell": {"a": 9.001, "b": 3.806, "c": 6.378, "beta": 96.78}, "sites": [["Ta", "4i", 0.419, 0, 0.2771], ["Pd", "2a", 0, 0, 0], ["Pd", "4i", 0.288, 0, 0.8626], ["Pt", "4i", 0.1368, 0, 0.4283]], "relaxed_in": "r²SCAN", "starting_structure": "a guess, made by putting other elements into another crystal's structure, and relaxing or resizing it with learned potentials"}, "ground_state": {"method": "r²SCAN", "program": "our DFT code", "energy_above_hull_meV_per_atom": 9, "magnetic_order": "none"}, "notes_on_the_results": {"notes": ["Within 1.5 eV of the Fermi level the density of states, per eV and atom and averaged over about 0.1 eV, is highest (1.14) at −1.40 eV. Within 1.5 eV of the Fermi level it is lowest (0.24) at −0.45 eV."]}, "run_times": {"this_property": ["Our DFT code, r²SCAN single point with density of states (7 atoms, 600 k-points, 3,971-point k-mesh for the density of states): 30 s on 16 vCPUs (AMD EPYC)."]}}